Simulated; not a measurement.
{"material": "P-43m Cu₃TaS₄(100) on I-4 ZnAl₂Se₄(001)", "family": "junctions of semiconductors and insulators", "design": {"substrate": "ZnAl2Se4", "film": "Cu3TaS4", "fit": 1}, "method": "One abrupt interface between two stoichiometric slabs in vacuum, at 0 K, with the film strained to the substrate. Indices are on the axes of each space group's standard setting. Each crystal was relaxed beforehand in r²SCAN+rVV10 in VASP. The learned potential PET-MAD ranked its faces and endings, and with D3 chose the arrangement, and but for magnetic metals and some other magnets set the film's thinning and inner displacements and each slab's far face, which DFT holds as they are. r²SCAN+rVV10 in our DFT code (PAW, 480 eV, dipole correction) relaxed up to 6 Å on each side of the interface, and the same atoms of each slab alone, for up to three pairs of endings. The values are those of the pair with the highest work of separation less the cost of its two cuts, which is the potential's less what the bare slabs gain in DFT. That pair's bare film is then compared, by its shape, with a table, made once beforehand, of the substrates that this library's calculations relaxed for the same cut of its face. Here the most like of them lies clearly above the lowest in a cell that tiles this one, of those with no more paired anions. So the film is also started from that lowest slab, strained to fit, and relaxed and run in the same way as the search's. It ends 0.26 J/m² lower, so the work of separation, the film's bare levels and the dipole are that film's. The field that carries the film's band edges to the interface in the joined cell is still fitted with the search's own film. Band edges are those of the unstrained bulk crystals in HSE06, plus any spin–orbit shift, lined up by the atoms' potentials in each slab's middle, and followed to the interface along any field there. The spin–orbit shifts of ZnAl₂Se₄ and Cu₃TaS₄ are from r²SCAN in VASP.", "check_against_measurements": {"summary": "The valence offsets were compared with published measurements on 103 pairs, whatever face was measured, and the conduction offsets on 40, many of them derived from measured gaps. They were 0.91 and 0.93 eV off (root mean square). Half of the valence offsets were within 0.38 eV, but 19 missed by over 1 eV, and the worst by 3.9 eV. Sorted afterwards, those with a face that is said to be made neutral by a partly filled plane, or with a warning of a field, did no better than predicting no change, and those with a gap of over 6 eV were about 1.2 eV off. The work and the dipole are unchecked. About a fifth of the library was added after this comparison: most of its magnets, ordered alloys and semimetals, every crystal of over 24 atoms, and those with Pr, Nd or a noble gas.", "properties": {"valence offset": {"bar": "missed, with a mean error in a change of 0.92 eV, against a bar of 0.35 and 1.76 for predicting no change", "least_change_taken_as_resolved": "0.95 eV"}, "conduction offset": {"bar": "missed, with a mean error in a change of 0.70 eV, against a bar of 0.35 and 1.42 for predicting no change", "least_change_taken_as_resolved": "0.95 eV"}}}, "known_limit": "Our DFT code often warns that a k-mesh, which is shifted off Γ, lacks the crystal's symmetry. For 107 bulk crystals with that warning, the HSE06 gaps were within 0.1 eV of VASP's. Its effect on the slabs is untested.", "warnings": ["Nothing tests how far the two crystals would react in time, or whether this interface could be grown. Other faces, endings or oxygen contents can give very different values."], "caution": "Some of these results are doubtful; see the notes after them.", "substrate": {"formula": "ZnAl2Se4", "space_group": "I-4", "lattice_lengths_A": [5.543, 5.543, 10.852], "face": "(001)", "cells_in_the_ending": 2, "outer_planes_before_relaxing": "Al, Se₄ at 1.3 Å, Zn₂Al₂ at 2.7 Å", "on_the_relaxed_bare_face": "each element's outermost atom lies at a depth of 0.0 Å for Se, 0.7 Å for Al and 1.1 Å for Zn", "hse06_gap_eV": 3.23, "r2scan_rvv10_gap_without_spin_orbit_coupling_eV": 2.89, "spin_orbit_coupling_included": true, "bare_ionisation_energy_eV": 7.05, "bare_electron_affinity_eV": 3.82}, "film": {"formula": "Cu3TaS4", "space_group": "P-43m", "lattice_lengths_A": [5.448, 5.448, 5.448], "face": "(100)", "cells_in_the_ending": 2, "outer_planes_before_relaxing": "Cu, S₄ at 1.4 Å, Cu₄Ta₂ at 2.7 Å", "on_the_relaxed_bare_face": "each element's outermost atom lies at a depth of 0.0 Å for S, 1.2 Å for Ta and 1.2 Å for Cu", "note": "The lattice lengths are the unstrained crystal's, and the bare levels the strained film's.", "hse06_gap_eV": 2.85, "r2scan_rvv10_gap_without_spin_orbit_coupling_eV": 2.06, "spin_orbit_coupling_included": true, "bare_ionisation_energy_eV": 6.67, "bare_electron_affinity_eV": 3.82}, "fit": "2 cells of Cu₃TaS₄(100) on 2 of ZnAl₂Se₄(001), with [01-1] along [110], in 61.4 Å² and 120 atoms; the film is strained by +1.7% and +1.7% in the plane and −0.4% along its normal", "values": {"valence_offset_eV": -0.57, "conduction_offset_eV": -0.96, "work_of_separation_J_per_m2": 0.68, "shortest_distance_across_A": 2.36, "interface_dipole_eV": -0.95, "alignment": "staggered (type II), with the lower conduction edge in Cu₃TaS₄ and the higher valence edge in ZnAl₂Se₄"}, "standard_errors": {}, "definitions": {"valence_offset_eV": "The film's valence edge less the substrate's.", "conduction_offset_eV": "The film's conduction edge less the substrate's.", "work_of_separation_J_per_m2": "The energy to part the interface into two relaxed slabs, with the film still strained.", "shortest_distance_across_A": "The shortest distance between an atom of the substrate and one of the film.", "interface_dipole_eV": "How far joining raises the film's levels against the substrate's, from where a common vacuum level puts them."}, "search": ["the learned potential PET-MAD, with D3's dispersion, relaxed 32 placings, and has a work of separation of 1.02 J/m² for this one, against its own bare slabs", "ZnAl₂Se₄(001) is made neutral by a partly filled outer plane, and ends, before relaxing and in 2 cells of its face, in Al, Se₄ at 1.3 Å, Zn₂Al₂ at 2.7 Å", "Cu₃TaS₄(100) is made neutral by a partly filled outer plane, and ends, before relaxing and in 2 cells of its face, in Cu, S₄ at 1.4 Å, Cu₄Ta₂ at 2.7 Å"], "other_endings": [], "bonding": "shortest distance across 2.36 Å (Cu–Se, the film's atom first); contacts within 1.17 times their covalent radii and 0.7 Å of both atoms' shortest: Cu–Se 3.3 per nm² at 2.36 Å, S–Al 3.3 per nm² at 2.44 Å, Ta–Al 1.6 per nm² at 3.01 Å", "structure": {"cell_A": [[5.543, 5.543, 0.0], [-5.543, 5.543, 0.0], [0.0, 0.0, 56.0]], "symbols": "Al Se Se Se Se Zn Al Zn Al Se Se Se Se Al Al Se Se Se Se Zn Al Zn Al Se Se Se Se Al Al Se Se Se Se Zn Al Zn Al Se Se Se Se Al Al Se Se Se Se Zn Al Zn Al Se Se Se Se Al Cu S S S S Cu Cu Ta Cu Cu Ta S S S S Cu Cu S S S S Cu Cu Ta Cu Cu Ta S S S S Cu Cu S S S S Cu Cu Ta Cu Cu Ta S S S S Cu Cu S S S S Cu Cu Ta Cu Cu Ta S S S S Cu", "substrate_atoms": 56, "positions_from_the_learned_potential_A": [[2.77, 5.55, 8.54], [-1.34, 9.72, 7.36], [-4.16, 6.86, 7.02], [-1.39, 4.23, 7.02], [1.33, 6.91, 7.36], [-2.78, 8.0, 8.51], [-5.26, 5.55, 8.55], [-2.77, 3.08, 8.51], [-0.29, 5.53, 8.55], [-4.07, 4.26, 10.19], [-1.29, 1.35, 9.97], [1.29, 4.2, 9.96], [-1.47, 6.83, 10.19], [-0.0, 2.77, 11.47], [-0.0, 8.31, 11.35], [-4.08, 6.91, 12.65], [4.08, 4.17, 12.65], [1.46, 6.91, 12.65], [-1.46, 4.17, 12.65], [-5.54, 5.54, 14.09], [2.77, 2.77, 14.09], [0.0, 5.54, 14.09], [-2.77, 2.77, 14.09], [-1.37, 7.0, 15.52], [1.37, 4.08, 15.52], [-1.37, 1.46, 15.52], [1.37, 9.63, 15.52], [2.77, 5.54, 16.8], [-2.77, 5.54, 16.8], [-1.31, 9.68, 18.08], [1.31, 1.4, 18.08], [-1.31, 4.14, 18.08], [1.31, 6.95, 18.08], [2.77, 2.77, 19.51], [-5.54, 5.54, 19.51], [-2.77, 2.77, 19.51], [0.0, 5.54, 19.51], [-4.14, 4.23, 20.95], [4.14, 6.85, 20.95], [1.4, 4.23, 20.95], [-1.4, 6.85, 20.95], [-0.0, 2.77, 22.23], [-0.0, 8.31, 22.25], [-4.06, 6.9, 23.46], [4.08, 4.19, 23.51], [1.46, 6.9, 23.51], [-1.48, 4.19, 23.46], [-0.06, 0.1, 24.92], [2.71, 2.81, 24.93], [0.06, 5.45, 24.93], [-2.71, 2.73, 24.93], [-1.32, 7.02, 26.3], [1.32, 4.03, 26.39], [-1.32, 1.52, 26.39], [1.32, 9.61, 26.3], [-2.77, 5.54, 27.38], [-2.75, 5.55, 48.98], [-1.41, 6.9, 47.82], [-4.11, 4.21, 47.82], [-1.36, 1.41, 47.81], [1.39, 4.16, 47.81], [0.01, 5.48, 46.5], [2.7, 2.79, 46.49], [-2.76, 5.56, 46.46], [0.01, 0.09, 46.5], [-2.69, 2.79, 46.5], [2.78, 5.56, 46.65], [-4.1, 6.89, 45.15], [-1.43, 4.22, 45.16], [1.46, 6.88, 45.27], [4.1, 4.24, 45.27], [-2.76, 5.55, 43.78], [2.78, 5.56, 43.86], [-1.44, 6.91, 42.44], [-4.09, 4.21, 42.43], [4.1, 6.91, 42.44], [1.45, 4.21, 42.43], [0.0, 5.56, 41.13], [2.78, 2.79, 41.1], [-2.77, 5.56, 41.11], [0.0, 0.01, 41.13], [-2.77, 2.79, 41.1], [2.77, 5.56, 41.11], [-4.12, 6.89, 39.8], [-1.42, 4.23, 39.8], [1.42, 6.89, 39.8], [4.12, 4.23, 39.8], [-2.77, 5.56, 38.4], [2.77, 5.56, 38.4], [-1.44, 6.91, 37.01], [-4.09, 4.21, 37.01], [4.1, 6.91, 37.01], [1.45, 4.21, 37.01], [0.0, 5.56, 35.71], [2.78, 2.79, 35.68], [-2.77, 5.56, 35.69], [0.0, 0.01, 35.71], [-2.77, 2.79, 35.68], [2.77, 5.56, 35.69], [-4.12, 6.89, 34.37], [-1.42, 4.23, 34.37], [1.42, 6.89, 34.37], [4.12, 4.23, 34.37], [-2.78, 5.55, 33.01], [2.76, 5.56, 32.96], [-1.44, 6.9, 31.63], [-4.11, 4.21, 31.62], [4.11, 6.89, 31.54], [1.44, 4.21, 31.54], [-0.0, 5.62, 30.29], [-2.71, 8.32, 30.27], [-2.77, 5.55, 30.35], [0.01, 11.04, 30.28], [2.71, 8.33, 30.27], [2.78, 5.55, 30.21], [-4.07, 6.84, 28.93], [-1.46, 4.26, 28.93], [1.41, 6.91, 28.95], [4.14, 4.19, 28.95], [2.77, 5.55, 27.5]], "relaxed_positions_A": [[2.77, 5.55, 8.54], [-1.34, 9.72, 7.36], [-4.16, 6.86, 7.02], [-1.39, 4.23, 7.02], [1.33, 6.91, 7.36], [-2.78, 8.0, 8.51], [-5.26, 5.55, 8.55], [-2.77, 3.08, 8.51], [-0.29, 5.53, 8.55], [-4.07, 4.26, 10.19], [-1.29, 1.35, 9.97], [1.29, 4.2, 9.96], [-1.47, 6.83, 10.19], [-0.0, 2.77, 11.47], [-0.0, 8.31, 11.35], [-4.08, 6.91, 12.65], [4.08, 4.17, 12.65], [1.46, 6.91, 12.65], [-1.46, 4.17, 12.65], [-5.54, 5.54, 14.09], [2.77, 2.77, 14.09], [0.0, 5.54, 14.09], [-2.77, 2.77, 14.09], [-1.37, 7.0, 15.52], [1.37, 4.08, 15.52], [-1.37, 1.46, 15.52], [1.37, 9.63, 15.52], [2.77, 5.54, 16.8], [-2.77, 5.54, 16.8], [-1.31, 9.68, 18.08], [1.31, 1.4, 18.08], [-1.31, 4.14, 18.08], [1.31, 6.95, 18.08], [2.77, 2.77, 19.51], [-5.54, 5.54, 19.51], [-2.77, 2.77, 19.51], [0.0, 5.54, 19.51], [-4.14, 4.23, 20.95], [4.14, 6.85, 20.95], [1.4, 4.23, 20.95], [-1.4, 6.85, 20.95], [-0.0, 2.77, 22.23], [-0.0, 8.32, 22.24], [-4.06, 6.9, 23.47], [4.08, 4.19, 23.51], [1.47, 6.9, 23.51], [-1.49, 4.19, 23.47], [-0.07, 0.11, 24.92], [2.7, 2.83, 24.94], [0.07, 5.44, 24.92], [-2.7, 2.72, 24.94], [-1.31, 7.04, 26.33], [1.31, 4.02, 26.42], [-1.31, 1.52, 26.42], [1.31, 9.6, 26.33], [-2.77, 5.55, 27.34], [-2.75, 5.54, 48.99], [-1.41, 6.89, 47.83], [-4.11, 4.2, 47.82], [-1.36, 1.4, 47.82], [1.39, 4.15, 47.81], [0.01, 5.47, 46.51], [2.7, 2.78, 46.5], [-2.76, 5.55, 46.47], [0.01, 0.08, 46.51], [-2.69, 2.78, 46.51], [2.78, 5.55, 46.66], [-4.1, 6.88, 45.16], [-1.43, 4.21, 45.17], [1.46, 6.87, 45.28], [4.1, 4.23, 45.28], [-2.76, 5.54, 43.79], [2.78, 5.54, 43.87], [-1.44, 6.9, 42.44], [-4.1, 4.2, 42.44], [4.1, 6.9, 42.44], [1.45, 4.2, 42.44], [0.0, 5.55, 41.14], [2.77, 2.78, 41.11], [-2.77, 5.55, 41.12], [0.0, 0.0, 41.14], [-2.77, 2.78, 41.11], [2.77, 5.55, 41.12], [-4.12, 6.88, 39.8], [-1.42, 4.22, 39.8], [1.42, 6.88, 39.8], [4.12, 4.22, 39.8], [-2.77, 5.55, 38.41], [2.77, 5.55, 38.41], [-1.44, 6.9, 37.02], [-4.1, 4.2, 37.02], [4.1, 6.9, 37.02], [1.45, 4.2, 37.02], [0.0, 5.55, 35.72], [2.77, 2.78, 35.69], [-2.77, 5.55, 35.7], [0.0, 0.0, 35.72], [-2.77, 2.78, 35.69], [2.77, 5.55, 35.7], [-4.12, 6.88, 34.38], [-1.42, 4.22, 34.38], [1.42, 6.88, 34.38], [4.12, 4.22, 34.38], [-2.77, 5.55, 33.01], [2.77, 5.55, 32.96], [-1.43, 6.9, 31.62], [-4.12, 4.2, 31.63], [4.11, 6.89, 31.55], [1.43, 4.2, 31.55], [-0.0, 5.62, 30.27], [-2.71, 8.32, 30.26], [-2.77, 5.55, 30.35], [0.0, 11.02, 30.27], [2.71, 8.32, 30.26], [2.77, 5.55, 30.23], [-4.08, 6.84, 28.94], [-1.47, 4.26, 28.94], [1.41, 6.9, 28.95], [4.13, 4.2, 28.95], [2.77, 5.55, 27.48]], "largest_force_eV_per_A": 0.021}, "notes_on_the_results": {"warnings": ["The slab of ZnAl₂Se₄ carries a field, by which its levels are put 0.32 eV higher at the interface than in its middle. The values are less sure for that.", "Alone, the slab of ZnAl₂Se₄ has states deep in its gap, as a face that isn't fully reconstructed does. Its bare levels, the dipole and the work may therefore be far from a real surface's, and so may the line-up where the crystals hardly bond.", "Cu₃TaS₄'s bare levels, and so the dipole, are those of its partly filled plane, and may be far from a real surface's. So may the line-up, where the crystals hardly bond.", "Alone, the slab of ZnAl₂Se₄ has rearranged, moving an atom of Al by 3.3 Å. Its bare levels are that slab's, and the work is measured against it.", "Alone, the slab of Cu₃TaS₄ has rearranged, moving an atom of Cu by 3.9 Å. Its bare levels are that slab's, and the work is measured against it.", "The joined cell is the search's own, and wasn't started again from the lower bare film, so it may not be the lowest. A lower one would have a higher work, and could have another line-up and dipole.", "The comparison with measurements had each search's own bare slabs and joined cell, so it doesn't test a work that is found this way."]}, "run_times": ["structure search with the learned potential PET-MAD and D3 (120 atoms): 278 s on 16 vCPUs (AMD EPYC).", "r²SCAN+rVV10 potentials and edges of a bulk crystal in our DFT code, 2 runs (7 to 8 atoms): 7 to 9 s each on 16 vCPUs (AMD EPYC).", "HSE06 band edges of a bulk crystal in our DFT code, 2 runs (7 to 8 atoms): 12 to 15 s each on 16 vCPUs (AMD EPYC).", "r²SCAN+rVV10 relaxation of a slab in our DFT code, 3 runs (56 to 120 atoms): 54 to 299 s each on 16 vCPUs (Intel Xeon).", "r²SCAN+rVV10 single point of a slab in our DFT code, 3 runs (56 to 120 atoms): 95 to 496 s each on 16 vCPUs (Intel Xeon).", "r²SCAN+rVV10 relaxation of the film that starts from the table's slab in our DFT code (64 atoms): 152 s on 16 vCPUs (Intel Xeon).", "r²SCAN+rVV10 single point of the film that starts from the table's slab in our DFT code (64 atoms): 148 s on 16 vCPUs (Intel Xeon).", "HSE06 band edges of ZnAl₂Se₄, at listed points and over the zone, in our DFT code (7 atoms): 13 s on 16 vCPUs (AMD EPYC).", "HSE06 band edges of Cu₃TaS₄, at listed points and over the zone, in our DFT code (8 atoms): 20 s on 16 vCPUs (AMD EPYC)."]}